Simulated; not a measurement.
{"series": "Paramagnetic pairs with Mg on a site of C in diamond, at the charge +1", "what_changes": "its partner (a small v is a vacancy)", "about": "These values are gathered from the members' own records, and the series may have further members that aren't given here. A pair of members is compared in the methods that have both. The methods disagree on it if two put it in opposite orders, each by more than any stated margin, and it's otherwise too close to tell if one is within that margin. Signs are counted likewise. A percentage is null where the mean size is within the margin. Agreement between methods doesn't show that they're right.", "quantities": [{"quantity": "the principal hyperfine coupling of ¹³C, for the shell and along the axis where it's largest in HSE06, in MHz", "methods_and_checks": ["These are calculated by DFT in VASP, in HSE06, a dielectric-dependent PBE0, r²SCAN and PBEsol, all at HSE06's static structure, with no spin–orbit coupling. Even in the hybrids, a small isotropic part can be off by tens of per cent or more for that reason, as each record's tests on radicals show. Each cell has one k-point. For the same spin density a coupling goes as 1/S. Against measured couplings, HSE06's median error in size was 7% for nuclei other than transition-metal guests' own, which passed our check, and 39% for those, which missed it: d³ and d⁵ ions were too small, and the d⁷ and d⁸ ions of Co, Ni and Cu too large."], "members": [{"member": "Al_C, S = 1", "HSE06": 105.0, "DD-PBE0": 98.4, "r²SCAN": 109.0, "PBEsol": 80.5}, {"member": "B_C, S = 1", "HSE06": 89.0, "DD-PBE0": 83.1, "r²SCAN": 92.6, "PBEsol": 66.1}, {"member": "Be_C, S = 1/2", "HSE06": 178.0, "DD-PBE0": 162.0, "r²SCAN": 182.0, "PBEsol": 119.0}, {"member": "Ge_C, S = 1/2", "HSE06": 153.0, "DD-PBE0": 138.0, "r²SCAN": 144.0, "PBEsol": 96.0}, {"member": "H_i, S = 1", "HSE06": 79.3, "DD-PBE0": 73.5, "r²SCAN": 83.0, "PBEsol": 56.8}, {"member": "N_C, S = 1", "HSE06": 81.3, "DD-PBE0": 75.6, "r²SCAN": 85.7, "PBEsol": 59.6}, {"member": "O_C, S = 3/2", "note": "another state is close", "HSE06": 96.7, "DD-PBE0": 92.3, "r²SCAN": 114.0, "PBEsol": 78.2}, {"member": "S_C, S = 1/2", "HSE06": 227.0, "DD-PBE0": 210.0, "r²SCAN": 263.0, "PBEsol": 131.0}, {"member": "Si_C, S = 1/2", "note": "its spin is spread widely", "HSE06": 113.0}, {"member": "Sn_C, S = 1/2", "note": "its own record has a further note. The energy changes little in HSE06 as the spin is shared otherwise among its atoms, so a real centre may share it otherwise, or show an average.", "HSE06": 104.0, "DD-PBE0": 96.0, "r²SCAN": 105.0, "PBEsol": 70.9}, {"member": "v_C, S = 3/2", "note": "another state is close", "HSE06": 83.5, "DD-PBE0": 79.1, "r²SCAN": 91.9, "PBEsol": 66.6}]}]}